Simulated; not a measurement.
{"material": "P6₃/mmc GaSe(0001) on I4/mmm Tb₂O₂Te(101)", "family": "junctions of semiconductors and insulators", "design": {"substrate": "Tb2O2Te", "film": "GaSe P6_3/mmc", "fit": 1}, "method": "One abrupt interface between two stoichiometric slabs in vacuum, at 0 K, with the film strained to the substrate. Indices are on the axes of each space group's standard setting. Each crystal was relaxed beforehand in r²SCAN+rVV10 in VASP. The learned potential PET-MAD ranked its faces and endings, and with D3 chose the arrangement, and but for magnetic metals and some other magnets set the film's thinning and inner displacements and each slab's far face, which DFT holds as they are. r²SCAN+rVV10 in our DFT code (PAW, 480 eV, dipole correction) relaxed up to 6 Å on each side of the interface, and the same atoms of each slab alone, for up to three pairs of endings. The values are those of the pair with the highest work of separation less the cost of its two cuts, which is the potential's less what the bare slabs gain in DFT. Band edges are those of the unstrained bulk crystals in HSE06, plus any spin–orbit shift from r²SCAN in VASP, lined up by the atoms' potentials in each slab's middle, and followed to the interface along any field there.", "check_against_measurements": {"summary": "The valence offsets were compared with published measurements on 103 pairs, whatever face was measured, and the conduction offsets on 40, many of them derived from measured gaps. They were 0.91 and 0.93 eV off (root mean square). Half of the valence offsets were within 0.38 eV, but 19 missed by over 1 eV, and the worst by 3.9 eV. Sorted afterwards, those with a face that is said to be made neutral by a partly filled plane, or with a warning of a field, did no better than predicting no change, and those with a gap of over 6 eV were about 1.2 eV off. The work and the dipole are unchecked. About a fifth of the library was added after this comparison: most of its magnets, ordered alloys and semimetals, every crystal of over 24 atoms, and those with Pr, Nd or a noble gas.", "properties": {"valence offset": {"bar": "missed, with a mean error in a change of 0.92 eV, against a bar of 0.35 and 1.76 for predicting no change", "least_change_taken_as_resolved": "0.95 eV"}, "conduction offset": {"bar": "missed, with a mean error in a change of 0.70 eV, against a bar of 0.35 and 1.42 for predicting no change", "least_change_taken_as_resolved": "0.95 eV"}}}, "known_limit": "Where our DFT code holds a lanthanide's 4f shell in the core, it uses pslibrary's PAW files with an added f projector. That projector was set by agreement with VASP, so a repeat in VASP isn't wholly independent.", "warnings": ["The 4f electrons of Tb are held in the core, as for a trivalent atom, by pslibrary's PAW files with an added f projector that was set by agreement with VASP.", "Nothing tests how far the two crystals would react in time, or whether this interface could be grown. Other faces, endings or oxygen contents can give very different values."], "caution": "Some of these results are doubtful; see the notes after them.", "substrate": {"formula": "Tb2O2Te", "space_group": "I4/mmm", "lattice_lengths_A": [3.917, 3.917, 12.436], "face": "(101)", "cells_in_the_ending": 1, "outer_planes_before_relaxing": "Tb, O at 0.3 Å, Te at 1.3 Å, O at 2.2 Å", "on_the_relaxed_bare_face": "each element's outermost atom lies at a depth of 0.0 Å for Tb, 0.0 Å for O and 1.0 Å for Te", "hse06_gap_eV": 1.76, "r2scan_rvv10_gap_without_spin_orbit_coupling_eV": 1.54, "spin_orbit_coupling_included": true, "bare_ionisation_energy_eV": 3.25, "bare_electron_affinity_eV": 1.48}, "film": {"formula": "GaSe", "space_group": "P6_3/mmc", "lattice_lengths_A": [3.757, 3.757, 16.024], "face": "(0001)", "cells_in_the_ending": 1, "outer_planes_before_relaxing": "Se, Ga at 1.2 Å", "on_the_relaxed_bare_face": "each element's outermost atom lies at a depth of 0.0 Å for Se and 1.1 Å for Ga", "note": "The lattice lengths are the unstrained crystal's, and the bare levels the strained film's.", "hse06_gap_eV": 1.79, "r2scan_rvv10_gap_without_spin_orbit_coupling_eV": 1.41, "spin_orbit_coupling_included": true, "bare_ionisation_energy_eV": 5.49, "bare_electron_affinity_eV": 3.69}, "fit": "4 cells of GaSe(0001) on 2 of Tb₂O₂Te(101), with [11-20] along [010], in 51.1 Å² and 108 atoms; the film is strained by +4.2% and +0.2% in the plane and −1.0% along its normal", "values": {"valence_offset_eV": -1.62, "conduction_offset_eV": -1.59, "work_of_separation_J_per_m2": 0.4, "shortest_distance_across_A": 3.18, "interface_dipole_eV": 0.62, "alignment": "staggered (type II), with the lower conduction edge in GaSe and the higher valence edge in Tb₂O₂Te"}, "standard_errors": {"valence_offset_eV": 0.2, "conduction_offset_eV": 0.2, "interface_dipole_eV": 0.2}, "definitions": {"valence_offset_eV": "The film's valence edge less the substrate's.", "conduction_offset_eV": "The film's conduction edge less the substrate's.", "work_of_separation_J_per_m2": "The energy to part the interface into two relaxed slabs, with the film still strained.", "shortest_distance_across_A": "The shortest distance between an atom of the substrate and one of the film.", "interface_dipole_eV": "How far joining raises the film's levels against the substrate's, from where a common vacuum level puts them.", "standard_errors": "Rough allowances for tied endings, a field in a slab, charge in r²SCAN's bands or a semimetal's gap on the k-mesh. They aren't statistical, and leave out the method's own error."}, "search": ["the learned potential PET-MAD, with D3's dispersion, relaxed 32 placings, and has a work of separation of 0.52 J/m² for this one", "Tb₂O₂Te ends, before relaxing and in one cell of its face, in Tb, O at 0.3 Å, Te at 1.3 Å, O at 2.2 Å", "GaSe ends, before relaxing and in one cell of its face, in Se, Ga at 1.2 Å", "the potential has no spin, and was given Y in place of Tb"], "other_endings": [], "bonding": "shortest distance across 3.18 Å (Se–Tb, the film's atom first); contacts within 1.17 times their covalent radii and 0.7 Å of both atoms' shortest: Se–Tb 3.9 per nm² at 3.18 Å", "structure": {"cell_A": [[3.917, 0.0, 0.0], [0.0, 13.038, 0.0], [0.0, 0.0, 57.6]], "symbols": "Tb O Te O Tb Tb O Te O Tb Tb O Te O Tb Tb O Te O Tb Tb O Te O Tb Tb O Te O Tb Tb O Te O Tb Tb O Te O Tb Tb O Te O Tb Tb O Te O Tb Tb O Te O Tb Tb O Te O Tb Se Ga Ga Se Se Ga Ga Se Se Ga Ga Se Se Ga Ga Se Se Ga Ga Se Se Ga Ga Se Se Ga Ga Se Se Ga Ga Se Se Ga Ga Se Se Ga Ga Se Se Ga Ga Se Se Ga Ga Se", "substrate_atoms": 60, "positions_from_the_learned_potential_A": [[0.0, 1.57, 6.73], [1.96, 2.53, 6.73], [3.91, 5.76, 7.7], [0.0, 2.28, 8.7], [1.96, 3.33, 8.89], [0.0, 0.65, 10.23], [1.96, 1.74, 10.5], [0.0, 4.71, 11.43], [0.0, 1.15, 12.36], [1.96, 2.2, 12.69], [1.96, 6.04, 13.9], [1.96, 0.56, 14.23], [0.0, 3.53, 15.16], [1.96, 6.5, 16.1], [1.96, 1.02, 16.43], [1.96, 4.86, 17.64], [-0.0, 5.91, 17.97], [0.0, 2.35, 18.9], [1.96, 5.32, 19.84], [0.0, 6.36, 20.16], [1.96, 3.68, 21.37], [-0.0, 4.73, 21.7], [3.91, 1.19, 22.6], [1.97, 4.14, 23.56], [0.01, 5.22, 23.85], [1.98, 2.57, 25.2], [0.02, 3.6, 25.37], [3.9, 0.12, 26.38], [1.99, 3.34, 27.31], [0.03, 4.3, 27.38], [1.96, 8.09, 6.73], [0.0, 9.04, 6.73], [1.96, 12.28, 7.7], [1.96, 8.8, 8.7], [3.92, 9.84, 8.89], [1.96, 7.17, 10.23], [0.0, 8.26, 10.5], [1.96, 11.23, 11.43], [1.96, 7.67, 12.36], [0.0, 8.72, 12.69], [3.92, 12.56, 13.9], [-0.0, 7.08, 14.23], [1.96, 10.05, 15.16], [-0.0, 13.02, 16.1], [0.0, 7.54, 16.43], [3.92, 11.38, 17.64], [1.96, 12.43, 17.97], [1.96, 8.87, 18.9], [-0.0, 11.84, 19.84], [1.96, 12.88, 20.16], [3.92, 10.2, 21.37], [1.96, 11.25, 21.7], [1.95, 7.71, 22.6], [3.91, 10.66, 23.56], [1.95, 11.74, 23.85], [3.9, 9.08, 25.21], [1.94, 10.12, 25.37], [1.96, 6.63, 26.39], [3.89, 9.86, 27.31], [1.93, 10.83, 27.38], [2.96, 1.63, 50.87], [1.0, 2.69, 49.75], [0.99, 2.69, 47.3], [2.95, 1.63, 46.18], [1.0, 2.68, 42.93], [2.95, 1.62, 41.81], [2.96, 1.61, 39.37], [1.0, 2.68, 38.24], [2.95, 1.63, 35.0], [0.99, 2.68, 33.88], [0.99, 2.63, 31.43], [2.96, 1.63, 30.23], [1.0, 11.41, 50.87], [2.95, 12.47, 49.75], [2.95, 12.47, 47.3], [0.99, 11.41, 46.18], [2.95, 12.46, 42.93], [1.0, 11.4, 41.81], [1.0, 11.39, 39.37], [2.96, 12.46, 38.24], [0.99, 11.41, 35.0], [2.96, 12.47, 33.9], [2.99, 12.54, 31.45], [1.05, 11.41, 30.36], [2.96, 8.15, 50.87], [1.0, 9.21, 49.75], [0.99, 9.21, 47.3], [2.95, 8.15, 46.18], [1.0, 9.2, 42.93], [2.95, 8.14, 41.81], [2.96, 8.13, 39.37], [1.0, 9.2, 38.24], [2.95, 8.15, 35.0], [0.99, 9.2, 33.88], [1.0, 9.15, 31.43], [2.95, 8.15, 30.23], [1.0, 4.89, 50.87], [2.95, 5.95, 49.75], [2.95, 5.95, 47.3], [0.99, 4.89, 46.18], [2.95, 5.94, 42.93], [1.0, 4.88, 41.81], [1.0, 4.87, 39.37], [2.96, 5.94, 38.24], [0.99, 4.89, 35.0], [2.94, 5.96, 33.9], [2.92, 6.03, 31.45], [0.94, 4.89, 30.36]], "relaxed_positions_A": [[0.0, 1.57, 6.73], [1.96, 2.53, 6.73], [3.91, 5.76, 7.7], [0.0, 2.28, 8.7], [1.96, 3.33, 8.89], [0.0, 0.65, 10.23], [1.96, 1.74, 10.5], [0.0, 4.71, 11.43], [0.0, 1.15, 12.36], [1.96, 2.2, 12.69], [1.96, 6.04, 13.9], [1.96, 0.56, 14.23], [0.0, 3.53, 15.16], [1.96, 6.5, 16.1], [1.96, 1.02, 16.43], [1.96, 4.86, 17.64], [0.0, 5.91, 17.97], [0.0, 2.35, 18.9], [1.96, 5.32, 19.84], [0.0, 6.36, 20.16], [1.96, 3.68, 21.37], [0.0, 4.73, 21.7], [3.92, 1.19, 22.64], [1.96, 4.15, 23.57], [0.0, 5.24, 23.86], [1.97, 2.55, 25.22], [0.01, 3.61, 25.39], [3.91, 0.13, 26.41], [1.97, 3.34, 27.35], [0.01, 4.33, 27.39], [1.96, 8.09, 6.73], [0.0, 9.04, 6.73], [1.96, 12.28, 7.7], [1.96, 8.8, 8.7], [3.92, 9.84, 8.89], [1.96, 7.17, 10.23], [0.0, 8.26, 10.5], [1.96, 11.23, 11.43], [1.96, 7.67, 12.36], [0.0, 8.72, 12.69], [3.92, 12.56, 13.9], [0.0, 7.08, 14.23], [1.96, 10.05, 15.16], [0.0, 13.02, 16.1], [0.0, 7.54, 16.43], [3.92, 11.38, 17.64], [1.96, 12.43, 17.97], [1.96, 8.87, 18.9], [0.0, 11.84, 19.84], [1.96, 12.88, 20.16], [3.92, 10.2, 21.37], [1.96, 11.25, 21.7], [1.96, 7.71, 22.64], [3.91, 10.67, 23.57], [1.95, 11.76, 23.86], [3.91, 9.07, 25.22], [1.95, 10.13, 25.39], [1.96, 6.65, 26.41], [3.91, 9.86, 27.35], [1.95, 10.85, 27.39], [2.96, 1.64, 50.85], [1.0, 2.7, 49.73], [0.99, 2.7, 47.28], [2.95, 1.64, 46.16], [1.0, 2.69, 42.91], [2.95, 1.63, 41.79], [2.96, 1.62, 39.35], [1.0, 2.69, 38.22], [2.95, 1.64, 34.98], [0.99, 2.69, 33.85], [0.99, 2.65, 31.41], [2.95, 1.65, 30.23], [1.0, 11.42, 50.85], [2.95, 12.48, 49.73], [2.95, 12.48, 47.28], [0.99, 11.42, 46.16], [2.95, 12.47, 42.91], [1.0, 11.41, 41.79], [1.0, 11.4, 39.35], [2.96, 12.47, 38.22], [0.99, 11.42, 34.98], [2.96, 12.49, 33.87], [2.97, 12.56, 31.44], [1.02, 11.43, 30.37], [2.96, 8.16, 50.85], [1.0, 9.22, 49.73], [0.99, 9.22, 47.28], [2.95, 8.16, 46.16], [1.0, 9.21, 42.91], [2.95, 8.15, 41.79], [2.96, 8.14, 39.35], [1.0, 9.21, 38.22], [2.95, 8.16, 34.98], [0.99, 9.21, 33.85], [1.0, 9.17, 31.42], [2.96, 8.17, 30.23], [1.0, 4.9, 50.85], [2.95, 5.96, 49.73], [2.95, 5.96, 47.28], [0.99, 4.9, 46.16], [2.95, 5.95, 42.91], [1.0, 4.89, 41.79], [1.0, 4.88, 39.35], [2.96, 5.95, 38.22], [0.99, 4.9, 34.98], [2.95, 5.97, 33.87], [2.94, 6.04, 31.44], [0.96, 4.91, 30.37]], "largest_force_eV_per_A": 0.016}, "notes_on_the_results": {"warnings": ["In r²SCAN's narrower gaps the two crystals' bands overlap, so charge that passes between them may make the offsets too small."]}, "run_times": ["structure search with the learned potential PET-MAD and D3 (108 atoms): 138 s on 16 vCPUs (AMD EPYC).", "r²SCAN+rVV10 potentials and edges of a bulk crystal in our DFT code, 2 runs (5 to 8 atoms): 7 s each on 16 vCPUs (AMD EPYC, Intel Xeon).", "HSE06 band edges of a bulk crystal in our DFT code (5 atoms): 41 s on 16 vCPUs (AMD EPYC).", "HSE06 band edges of a bulk crystal in our DFT code (8 atoms): 7 s on 16 vCPUs (AMD EPYC).", "r²SCAN+rVV10 relaxation of a slab in our DFT code, 3 runs (48 to 108 atoms): 50 to 779 s each on 16 vCPUs (Intel Xeon).", "r²SCAN+rVV10 single point of a slab in our DFT code, 3 runs (48 to 108 atoms): 17 to 781 s each on 16 vCPUs (Intel Xeon)."]}